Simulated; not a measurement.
{"material": "P-3m1 HfS₂(0001) on F-43m SiC(111)B", "family": "junctions of semiconductors and insulators", "design": {"substrate": "SiC", "film": "HfS2", "fit": 1}, "method": "One abrupt interface between two stoichiometric slabs in vacuum, at 0 K, with the film strained to the substrate. Indices are on the axes of each space group's standard setting. Each crystal was relaxed beforehand in r²SCAN+rVV10 in VASP. The learned potential PET-MAD ranked its faces and endings, and with D3 chose the arrangement, and but for magnetic metals and some other magnets set the film's thinning and inner displacements and each slab's far face, which DFT holds as they are. r²SCAN+rVV10 in our DFT code (PAW, 480 eV, dipole correction) relaxed up to 6 Å on each side of the interface, and the same atoms of each slab alone, for up to three pairs of endings. The values are those of the pair with the highest work of separation less the cost of its two cuts, which is the potential's less what the bare slabs gain in DFT. Band edges are those of the unstrained bulk crystals in HSE06, plus any spin–orbit shift from r²SCAN in VASP, lined up by the atoms' potentials in each slab's middle, and followed to the interface along any field there.", "check_against_measurements": {"summary": "The valence offsets were compared with published measurements on 103 pairs, whatever face was measured, and the conduction offsets on 40, many of them derived from measured gaps. They were 0.91 and 0.93 eV off (root mean square). Half of the valence offsets were within 0.38 eV, but 19 missed by over 1 eV, and the worst by 3.9 eV. Sorted afterwards, those with a face that is said to be made neutral by a partly filled plane, or with a warning of a field, did no better than predicting no change, and those with a gap of over 6 eV were about 1.2 eV off. The work and the dipole are unchecked. About a fifth of the library was added after this comparison: most of its magnets, ordered alloys and semimetals, every crystal of over 24 atoms, and those with Pr, Nd or a noble gas.", "properties": {"valence offset": {"bar": "missed, with a mean error in a change of 0.92 eV, against a bar of 0.35 and 1.76 for predicting no change", "least_change_taken_as_resolved": "0.95 eV"}, "conduction offset": {"bar": "missed, with a mean error in a change of 0.70 eV, against a bar of 0.35 and 1.42 for predicting no change", "least_change_taken_as_resolved": "0.95 eV"}}}, "known_limit": "Our DFT code often warns that a k-mesh, which is shifted off Γ, lacks the crystal's symmetry. For 107 bulk crystals with that warning, the HSE06 gaps were within 0.1 eV of VASP's. Its effect on the slabs is untested.", "warnings": ["Nothing tests how far the two crystals would react in time, or whether this interface could be grown. Other faces, endings or oxygen contents can give very different values."], "caution": "Some of these results are doubtful; see the notes after them.", "substrate": {"formula": "SiC", "space_group": "F-43m", "lattice_lengths_A": [4.35, 4.35, 4.35], "face": "(111)B", "cells_in_the_ending": 4, "outer_planes_before_relaxing": "Si, C₄ at 1.9 Å, Si₄ at 2.5 Å", "on_the_relaxed_bare_face": "each element's outermost atom lies at a depth of 0.0 Å for Si and 0.9 Å for C", "hse06_gap_eV": 2.22, "r2scan_rvv10_gap_without_spin_orbit_coupling_eV": 1.68, "spin_orbit_coupling_included": false, "bare_ionisation_energy_eV": 5.88, "bare_electron_affinity_eV": 3.66}, "film": {"formula": "HfS2", "space_group": "P-3m1", "lattice_lengths_A": [3.63, 3.63, 5.885], "face": "(0001)", "cells_in_the_ending": 1, "outer_planes_before_relaxing": "S, Hf at 1.4 Å, S at 2.9 Å", "on_the_relaxed_bare_face": "each element's outermost atom lies at a depth of 0.0 Å for S and 1.5 Å for Hf", "note": "The lattice lengths are the unstrained crystal's, and the bare levels the strained film's.", "hse06_gap_eV": 1.85, "r2scan_rvv10_gap_without_spin_orbit_coupling_eV": 1.33, "spin_orbit_coupling_included": true, "bare_ionisation_energy_eV": 6.74, "bare_electron_affinity_eV": 4.89}, "fit": "3 cells of HfS₂(0001) on 4 of SiC(111)B, with [01-10] along [10-1], in 32.8 Å² and 108 atoms; the film is strained by −2.1% and −2.1% in the plane and +1.7% along its normal", "values": {"valence_offset_eV": -0.64, "conduction_offset_eV": -1.02, "work_of_separation_J_per_m2": 0.77, "shortest_distance_across_A": 2.21, "interface_dipole_eV": 0.21, "alignment": "staggered (type II), with the lower conduction edge in HfS₂ and the higher valence edge in SiC"}, "standard_errors": {"valence_offset_eV": 0.12, "conduction_offset_eV": 0.12, "interface_dipole_eV": 0.12}, "definitions": {"valence_offset_eV": "The film's valence edge less the substrate's.", "conduction_offset_eV": "The film's conduction edge less the substrate's.", "work_of_separation_J_per_m2": "The energy to part the interface into two relaxed slabs, with the film still strained.", "shortest_distance_across_A": "The shortest distance between an atom of the substrate and one of the film.", "interface_dipole_eV": "How far joining raises the film's levels against the substrate's, from where a common vacuum level puts them.", "standard_errors": "Rough allowances for tied endings, a field in a slab, charge in r²SCAN's bands or a semimetal's gap on the k-mesh. They aren't statistical, and leave out the method's own error."}, "search": ["the learned potential PET-MAD, with D3's dispersion, relaxed 32 placings of 2 pairs of endings, and has a work of separation of 1.01 J/m² for this one", "SiC(111)B is made neutral by a partly filled outer plane, and ends, before relaxing and in 4 cells of its face, in Si, C₄ at 1.9 Å, Si₄ at 2.5 Å", "HfS₂ ends, before relaxing and in one cell of its face, in S, Hf at 1.4 Å, S at 2.9 Å"], "other_endings": ["in the same DFT with SiC ending in C₃, Si₄ at 0.6 Å, C₄ at 2.5 Å, which ranks 0.47 J/m² behind: valence offset +0.68 eV, conduction offset +0.30 eV, dipole −0.26 eV and work of separation 0.49 J/m², with a bare ionisation energy of 7.67 eV for SiC and S–C nearest across (its joined cell's furthest atom, of Hf, moved 0.62 Å; less sure, for a field in a slab, next to no gap in the joined cell and states deep in a bare slab's gap)"], "bonding": "shortest distance across 2.21 Å (S–Si, the film's atom first); contacts within 1.17 times their covalent radii and 0.7 Å of both atoms' shortest: S–Si 3.1 per nm² at 2.21 Å", "structure": {"cell_A": [[6.152, 0.0, 0.0], [-3.076, 5.328, 0.0], [0.0, 0.0, 57.6]], "symbols": "Si Si Si C C C C Si Si Si Si C C C C Si Si Si Si C C C C Si Si Si Si C C C C Si Si Si Si C C C C Si Si Si Si C C C C Si Si Si Si C C C C Si Si Si Si C C C C Si Si Si Si C C C C Si S Hf S S Hf S S Hf S S Hf S S Hf S S Hf S S Hf S S Hf S S Hf S S Hf S S Hf S S Hf S", "substrate_atoms": 72, "positions_from_the_learned_potential_A": [[-1.5, 2.64, 6.63], [0.0, 0.04, 6.63], [1.5, 2.64, 6.62], [1.52, 0.9, 6.91], [0.0, 3.52, 6.91], [4.64, 0.9, 6.91], [3.08, 3.55, 6.87], [0.0, 3.56, 8.79], [1.55, 0.88, 8.79], [3.08, 3.55, 8.88], [4.61, 0.88, 8.79], [3.08, 1.77, 9.43], [1.54, 4.44, 9.43], [0.0, 1.78, 9.45], [-1.54, 4.44, 9.43], [1.54, 4.44, 11.33], [3.08, 1.78, 11.33], [-1.54, 4.44, 11.33], [0.0, 1.78, 11.33], [4.61, 2.66, 11.95], [6.15, 0.0, 11.95], [1.54, 2.66, 11.95], [3.08, 0.0, 11.95], [0.0, -0.0, 13.84], [-1.54, 2.66, 13.84], [3.08, -0.0, 13.84], [1.54, 2.66, 13.84], [-0.0, 3.55, 14.46], [1.54, 0.89, 14.46], [3.08, 3.55, 14.46], [4.61, 0.89, 14.46], [1.54, 0.89, 16.35], [0.0, 3.55, 16.35], [4.61, 0.89, 16.35], [3.08, 3.55, 16.35], [1.54, 4.44, 16.98], [3.08, 1.78, 16.98], [-1.54, 4.44, 16.98], [0.0, 1.78, 16.98], [3.08, 1.78, 18.86], [1.54, 4.44, 18.86], [-0.0, 1.78, 18.86], [-1.54, 4.44, 18.86], [0.0, -0.0, 19.49], [-1.54, 2.66, 19.49], [3.08, -0.0, 19.49], [1.54, 2.66, 19.49], [-1.54, 2.66, 21.37], [-3.08, 5.33, 21.37], [1.54, 2.66, 21.37], [-0.0, 5.33, 21.37], [1.54, 0.89, 22.0], [0.0, 3.55, 22.0], [4.61, 0.89, 22.0], [3.08, 3.55, 22.0], [-0.0, 3.55, 23.87], [1.55, 0.9, 23.9], [3.07, 3.53, 23.9], [4.6, 0.89, 23.9], [3.08, 1.77, 24.64], [1.53, 4.43, 24.46], [-0.0, 1.78, 24.46], [-1.53, 4.44, 24.46], [1.6, 4.47, 26.33], [3.08, 1.78, 26.72], [-1.6, 4.47, 26.33], [-0.0, 1.7, 26.33], [-1.43, 2.72, 27.06], [3.07, 5.33, 26.86], [1.43, 2.72, 27.06], [-0.0, 5.21, 27.06], [-0.0, 3.55, 28.01], [-1.0, 1.78, 50.98], [1.05, 1.77, 49.5], [0.02, 0.0, 48.03], [-1.0, 1.78, 45.02], [1.05, 1.78, 43.55], [0.02, 0.0, 42.08], [-1.0, 1.78, 39.04], [1.05, 1.78, 37.56], [0.02, 0.0, 36.09], [-1.0, 1.81, 33.15], [1.07, 1.7, 31.71], [-3.07, 5.33, 30.18], [2.07, 3.55, 50.98], [-2.03, 3.55, 49.5], [3.09, 1.78, 48.03], [2.07, 3.56, 45.02], [-2.03, 3.55, 43.55], [3.1, 1.78, 42.08], [2.07, 3.56, 39.04], [-2.03, 3.55, 37.56], [3.1, 1.78, 36.09], [2.02, 3.55, 33.15], [4.02, 3.56, 31.71], [3.08, 1.78, 30.2], [2.07, 0.0, 50.98], [1.05, 5.32, 49.5], [0.02, 3.55, 48.03], [2.07, 0.0, 45.02], [4.12, 0.0, 43.55], [0.02, 3.55, 42.08], [2.07, 0.0, 39.04], [4.12, 0.0, 37.56], [0.02, 3.55, 36.09], [-0.99, 5.3, 33.15], [4.16, 0.07, 31.71], [0.0, 3.55, 30.21]], "relaxed_positions_A": [[-1.5, 2.64, 6.63], [0.0, 0.04, 6.63], [1.5, 2.64, 6.62], [1.52, 0.9, 6.91], [0.0, 3.52, 6.91], [4.64, 0.9, 6.91], [3.08, 3.55, 6.87], [0.0, 3.56, 8.79], [1.55, 0.88, 8.79], [3.08, 3.55, 8.88], [4.61, 0.88, 8.79], [3.08, 1.77, 9.43], [1.54, 4.44, 9.43], [0.0, 1.78, 9.45], [-1.54, 4.44, 9.43], [1.54, 4.44, 11.33], [3.08, 1.78, 11.33], [-1.54, 4.44, 11.33], [0.0, 1.78, 11.33], [4.61, 2.66, 11.95], [6.15, 0.0, 11.95], [1.54, 2.66, 11.95], [3.08, 0.0, 11.95], [0.0, 0.0, 13.84], [-1.54, 2.66, 13.84], [3.08, 0.0, 13.84], [1.54, 2.66, 13.84], [0.0, 3.55, 14.46], [1.54, 0.89, 14.46], [3.08, 3.55, 14.46], [4.61, 0.89, 14.46], [1.54, 0.89, 16.35], [0.0, 3.55, 16.35], [4.61, 0.89, 16.35], [3.08, 3.55, 16.35], [1.54, 4.44, 16.98], [3.08, 1.78, 16.98], [-1.54, 4.44, 16.98], [0.0, 1.78, 16.98], [3.08, 1.78, 18.86], [1.54, 4.44, 18.86], [0.0, 1.78, 18.86], [-1.54, 4.44, 18.86], [0.0, 0.0, 19.49], [-1.54, 2.66, 19.49], [3.08, 0.0, 19.49], [1.54, 2.66, 19.49], [-1.54, 2.66, 21.37], [-3.08, 5.33, 21.37], [1.54, 2.66, 21.37], [0.0, 5.33, 21.37], [1.54, 0.89, 22.0], [0.0, 3.55, 22.0], [4.61, 0.89, 22.0], [3.08, 3.55, 22.0], [0.0, 3.55, 23.87], [1.55, 0.9, 23.9], [3.08, 3.54, 23.9], [4.6, 0.9, 23.9], [3.08, 1.78, 24.65], [1.53, 4.44, 24.47], [-0.0, 1.78, 24.47], [-1.53, 4.44, 24.47], [1.59, 4.47, 26.33], [3.08, 1.78, 26.7], [-1.59, 4.47, 26.33], [0.0, 1.72, 26.33], [-1.44, 2.72, 27.08], [3.08, 5.33, 26.87], [1.44, 2.72, 27.08], [0.0, 5.21, 27.08], [0.0, 3.55, 28.01], [-1.02, 1.78, 51.01], [1.03, 1.77, 49.54], [0.01, -0.0, 48.07], [-1.02, 1.78, 45.06], [1.04, 1.78, 43.59], [0.01, 0.0, 42.11], [-1.02, 1.78, 39.07], [1.04, 1.78, 37.6], [0.01, 0.0, 36.13], [-1.01, 1.82, 33.15], [1.06, 1.69, 31.7], [-3.07, 5.33, 30.15], [2.06, 3.55, 51.01], [-2.04, 3.55, 49.54], [3.08, 1.78, 48.07], [2.06, 3.55, 45.06], [-2.04, 3.55, 43.59], [3.08, 1.78, 42.11], [2.06, 3.55, 39.07], [-2.04, 3.55, 37.6], [3.08, 1.78, 36.13], [2.01, 3.54, 33.15], [4.02, 3.57, 31.7], [3.08, 1.78, 30.2], [2.06, 0.0, 51.01], [1.03, 5.32, 49.54], [0.01, 3.55, 48.07], [2.06, 0.0, 45.06], [4.11, 0.0, 43.59], [0.01, 3.55, 42.11], [2.06, 0.0, 39.07], [4.11, 0.0, 37.6], [0.01, 3.55, 36.13], [-0.99, 5.29, 33.15], [4.16, 0.07, 31.7], [0.01, 3.55, 30.22]], "largest_force_eV_per_A": 0.026}, "notes_on_the_results": {"warnings": ["The slab of SiC carries a field, by which its levels are put 0.83 eV higher at the interface than in its middle. The values are less sure for that.", "Alone, the slab of SiC has states deep in its gap, as a face that isn't fully reconstructed does. Its bare levels, the dipole and the work may therefore be far from a real surface's, and so may the line-up where the crystals hardly bond.", "The joined cell has next to no gap in r²SCAN, so the offsets depend on how the states there are filled.", "The joined cell has rearranged, moving an atom of Si in SiC by 2.0 Å, and another search could end elsewhere.", "Alone, the slab of SiC has rearranged, moving an atom of Si by 2.0 Å, much as in the joined cell. Its bare levels are that slab's, and the work is measured against it."]}, "run_times": ["structure search with the learned potential PET-MAD and D3 (108 atoms): 376 s on 16 vCPUs (AMD EPYC).", "r²SCAN+rVV10 potentials and edges of a bulk crystal in our DFT code, 2 runs (2 to 3 atoms): 5 to 6 s each on 16 vCPUs (AMD EPYC, Intel Xeon).", "HSE06 band edges of a bulk crystal in our DFT code, 2 runs (2 to 3 atoms): 8 s each on 16 vCPUs (AMD EPYC, Intel Xeon).", "r²SCAN+rVV10 relaxation of a slab in our DFT code, 5 runs (36 to 108 atoms): 25 to 979 s each on 16 vCPUs (AMD EPYC, Intel Xeon).", "r²SCAN+rVV10 single point of a slab in our DFT code, 5 runs (36 to 108 atoms): 20 to 176 s each on 16 vCPUs (AMD EPYC, Intel Xeon)."]}